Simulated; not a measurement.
{"formula": "BaInNbO5", "space_group": "C2/c", "property": "effective masses", "method": {"name": "r²SCAN without spin–orbit coupling or phonons, as the bare bands' conductivity masses, averaged over each edge's carriers at 300 K", "program": "The DFT code and BoltzTraP2 26.3.1", "known_error": "We have no test on bands as narrow as its holes', whose masses depend strongly on the functional, and whose real carriers often hop as small polarons, while in our tests the electrons' masses of 12 semiconductors were 8% off HSE06's."}, "notes": ["A carrier's mass is the harmonic mean over directions.", "The distance to the next band is the least at one k-point, among the states within 0.1 eV of the edge.", "Coordinates of k are in the reciprocal axes of the conventional cell.", "The remaining notes are on the crystal's structure and ground state.", "In a wide-gap oxide of Ti, V, Nb, Ta, Mo or W, the gap in r²SCAN is typically 0 to 15% below the measured edge of absorption, by our tests."], "values": {"electron_mass_mₑ": 0.63, "electron_masses_by_direction_mₑ": {"along b": 0.51, "at 3° from [101]": 0.57, "along [10−1]": 0.97}, "electron_density_of_states_mass_mₑ": 0.62, "effective_density_of_conduction_states_at_300_K_per_cm3": 1.2e+19, "conduction_bottom_at": "Γ", "distance_to_the_next_conduction_band_eV": 0.41, "hole_mass_mₑ": 3.7, "hole_masses_by_direction_mₑ": {"at 6° from the normal to the ab plane": 2.1, "along b": 6.1, "at 6° from a": 6.4}, "hole_density_of_states_mass_mₑ": 6.0, "effective_density_of_valence_states_at_300_K_per_cm3": 3.7e+20, "valence_top_at": "near k = (0.21, 0, −0.09)", "distance_to_the_next_valence_band_eV": 0.18}, "structure": {"cell": {"a": 7.225, "b": 9.796, "c": 7.72, "beta": 113.23}, "sites": [["Ba", "4e", 0, 0.3269, 0.25], ["In", "4e", 0, 0.6913, 0.25], ["Nb", "4a", 0, 0, 0], ["O", "4e", 0, 0.0469, 0.25], ["O", "8f", 0.0943, 0.1912, 0.5829], ["O", "8f", 0.2146, 0.4414, 0.9186]], "relaxed_in": "r²SCAN", "starting_structure": "a guess, made by putting other elements into a known structure and scaling its cell"}, "ground_state": {"method": "r²SCAN", "program": "dft", "energy_above_hull_meV_per_atom": 108, "magnetic_order": "none"}, "notes_on_the_results": {"notes": ["The valence band comes within 0.02 eV of its top at Γ too."]}, "run_times": {"this_property": ["r²SCAN single point with band energies, 5 runs (16 atoms, 45 k-points): from 10 s (bands at 72 k-points) to 30 s (bands at 282 k-points) on 16 vCPUs (AMD EPYC), summing to 92 s.", "r²SCAN single point with band energies (16 atoms, 45 k-points, bands at 1 k-point): 11 s on 4 vCPUs (AMD EPYC).", "BoltzTraP2, band interpolation and Boltzmann transport (16 atoms, 6 bands, 600 irreducible k-points): 5 s on 4 vCPUs (AMD EPYC).", "Together these used 26 vCPU-minutes."]}}